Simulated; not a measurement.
{"series": "Thermal ALD from Co(EtCp)2 and SiH4 and then H2", "what_changes": "the film or its face", "about": "These values are gathered from the members' own records, and the series may have further members that aren't given here. A pair of members is compared in the methods that have both. The methods disagree on it if two put it in opposite orders, each by more than any stated margin, and it's otherwise too close to tell if one is within that margin. Signs are counted likewise. A percentage is null where the mean size is within the margin. Agreement between methods doesn't show that they're right.", "quantities": [{"quantity": "the lowest temperature at which the film grows, limited or not, in K", "methods_and_checks": ["Our own mean-field simulations of thermal ALD on one face of the film, every 25 °C from 50 to 650 °C, with rate constants from plane-wave DFT: rev-vdW-DF2's structures and vibrations, and each functional's single points. Doses are 10 Pa of the precursor for 2 s and 100 Pa of each co-reactant for 10 s. optB88-vdW is close kin to rev-vdW-DF2, and RPBE has no dispersion, which can give a molecule a false barrier to landing. The model has only the film's own surface and buries free carbon only where a quantity says so, so it can miss the decomposition that ends a real window. It assumes that by-products never return, so that an uphill cycle can run, that a dose of Si or B limits itself, and that just one layer of a compound film can react in a cycle, and mixes freely. It also assumes that H and a co-reactant's own species don't crowd the precursor's, though in DFT's layers they do. Many windows rest on that, so a note gives rev-vdW-DF2's value with shared crowding where it differs. Each cycle has its own list of steps, whose choice can change a carbon-bearing precursor's growth hundreds of times, and decide whether there is any. A full layer can jam, since a step's products need their whole size in it, which can give a false lack of growth. Growth can be very sensitive to those sizes: making one residue 7% smaller cut one cycle's a hundredfold, and giving fragments that differ only in H their own sizes, in place of one, moved some onsets by over 200 K, in several functionals alike. Growth counts as the film's where it's near its composition, the precursor doesn't go on depositing with its residues, and no one foreign solid stays favoured, with over one atom a nm² of its foreign elements on the face, through all the doses (in unlimited growth, the precursor's) of the last cycle, or of most of the last ones where they swing. One usually is after some dose, so a real film may be impure. Growth doesn't count as self-limited where a longer dose of the precursor, or of a co-reactant with Al or Zn, was found to raise the deposit steeply, to several layers. All four functionals put every checked deposition from a halide, a carbonyl or RuO4 too far uphill, by about half of its enthalpy's mean size, so a lack of growth, or etching, may be false even where they agree. This model missed our pass mark against published processes (70% of each outcome right, and temperatures within 50 K, better than guessing their median and 75% in order). So did an earlier version, whose cases guided its changes. It ran at its own doses, on flat faces, and is fitted to no case, but wasn't built blind to any. Growth counted, self-limited or not, at any temperature that the paper tried, unless one foreign solid stayed favoured. The figures are rev-vdW-DF2's. Its new cases are too few for a pass. Of 6 processes that grew the metal, it grew it in 3, but all of those are just old cases with one more dose. In 6 that grew an oxide or a nitride, it grew no metal, but nothing else either. For 7 precursors, its temperatures of decomposition were a mean 219 K from the published ones (42% of the absolute temperature; +162 K with its sign), or 120 K (23%; +40 K) if their carbon can become graphite, against 85 K for guessing their median. Many of the published ones are only upper bounds, and one is disputed. On the old cases, which are no test of the changes, it grew the metal in 19 of the 24 that did (RPBE in 4, and rev-vdW-DF2 in 2 if every adsorbate crowds every other), and wrongly in 3 of the 11 that didn't. It was off by 78 K (16%; +58 K) in 18 lowest reported temperatures of growth, against 47 K for guessing, and by 267 K (50%; +255 K) in 8 of decomposition, or 126 K (24%; +37 K) with graphite, against 86 K. Temperatures outside 50 to 650 °C count as those ends, and without graphite 9 of the 15 precursors didn't decompose below 650 °C. Most of the processes that grew the metal burn the ligands of Ru, Rh or Ir, and none confirms the model's growth from a chloride, or of a silicide or an aluminide. The model also missed our pass mark on published processes for Co, Cu, Ni, Pt, W and four nitrides, with no silicide or aluminide among them. They were listed beforehand, but the model was then changed after runs on closely related cycles, and a few weren't calculated. In rev-vdW-DF2 it grew the metal in 13 of 15 that did (7 if every adsorbate crowds every other, and 4 in RPBE), though two of those were only a Cu precursor's own decomposition. The count stayed at 13 until more of nitrogen's steps were added, which made it 14, but that came after these results had been seen, so the gain is no test. It grew the metal in just 2 of 12 more that had been set aside as poorer tests. It grew a conducting nitride in 2 of 10 that did, and only from 450 °C. Of 28 that gave an oxide, another nitride or nothing, it wrongly grew the conductor in 11 (4 with that crowding), and nothing in 14. With O₂ or O₃ as the only co-reactant, all 12 processes of Co, Cu, Ni and W really gave oxides, but it gave the metal in 7. It was off by a mean 122 K (23% of the absolute temperature; +89 K with its sign) in 11 lowest reported temperatures of growth, most of all on the nitrides, against 79 K for guessing their median. In 11 temperatures of decomposition, many only bounds and none on Cu or Ni, it was off by 264 K (51%; +264 K), or 135 K (26%; +84 K) with graphite, against 66 K. Those figures count as 650 °C the 2 that didn't grow below that, and the 7 that didn't decompose (1 with graphite)."], "members": [{"member": "CoSi₂(110)", "note": "None up to 923 K in RPBE. With shared crowding, none. The cycles already deposit from 698 K in rev-vdW-DF2 (solid SiC), 698 K in r²SCAN+rVV10 (solid SiC) and 698 K in optB88-vdW (solid SiC), and only the favouring of that solid keeps this from counting. How much of it would form wasn't calculated. Any metal from the precursor by itself grows at this compound face's rates, though it would soon cover the face, so such growth may be false. The precursor's carbon has no sink in the model's main runs, so any that stays shuts the face, and limits the growth by assumption. A lack of deposition by the precursor alone, or a window's upper end, is therefore no sign that it's stable. In the other limit, if its carbon can also become graphite with no barrier, which may be too easy, the precursor alone first goes on depositing at 400 °C in rev-vdW-DF2. Only bare C atoms and chains become graphite, so any other fragments can jam the face, and delay that by over 100 K.", "rev-vdW-DF2": 798.0, "r²SCAN+rVV10": 773.0, "optB88-vdW": 798.0}, {"member": "CoSi₂(111)", "note": "None up to 923 K in RPBE. With shared crowding, none. The cycles already deposit from 623 K in rev-vdW-DF2 (solid C), 598 K in r²SCAN+rVV10 (solid C) and 573 K in optB88-vdW (solid C), and only the favouring of that solid keeps this from counting. How much of it would form wasn't calculated. Any metal from the precursor by itself grows at this compound face's rates, though it would soon cover the face, so such growth may be false. The precursor's carbon has no sink in the model's main runs, so any that stays shuts the face, and limits the growth by assumption. A lack of deposition by the precursor alone, or a window's upper end, is therefore no sign that it's stable. In the other limit, if its carbon can also become graphite with no barrier, which may be too easy, the precursor alone first goes on depositing at 350 °C in rev-vdW-DF2. Only bare C atoms and chains become graphite, so any other fragments can jam the face, and delay that by over 100 K. Growth counts as self-limited at 325 to 450 °C in optB88-vdW, though it's unlimited at a lower temperature. Only thresholds tell the two apart, so it may still rise in step with the dose.", "rev-vdW-DF2": 698.0, "r²SCAN+rVV10": 773.0, "optB88-vdW": 698.0}], "agreement": {"margin": 25.0, "all methods": {"on_each_member's_sign": {"agree": 2, "disagree": 0}, "on_each_pair's_order": {"agree": 0, "disagree": 0, "too_close_to_tell": 1}}, "r²SCAN+rVV10 against rev-vdW-DF2": {"on_each_member's_sign": {"agree": 2, "disagree": 0}, "on_each_pair's_order": {"agree": 0, "disagree": 0, "too_close_to_tell": 1}, "mean_difference": 25.0, "mean_absolute_difference_as_percent_of_the_mean_size": 6.7, "mean_absolute_difference_in_changes_between_members_as_percent_of_their_mean_size": 100.0}, "optB88-vdW against rev-vdW-DF2": {"on_each_member's_sign": {"agree": 2, "disagree": 0}, "on_each_pair's_order": {"agree": 1, "disagree": 0}, "mean_difference": 0.0, "mean_absolute_difference_as_percent_of_the_mean_size": 0.0, "mean_absolute_difference_in_changes_between_members_as_percent_of_their_mean_size": 0.0}}}, {"quantity": "the lowest temperature at which the precursor by itself goes on depositing its metal, or a carbide, nitride, oxide or phosphide of it, in K", "methods_and_checks": ["Our own mean-field simulations of thermal ALD on one face of the film, every 25 °C from 50 to 650 °C, with rate constants from plane-wave DFT: rev-vdW-DF2's structures and vibrations, and each functional's single points. Doses are 10 Pa of the precursor for 2 s and 100 Pa of each co-reactant for 10 s. optB88-vdW is close kin to rev-vdW-DF2, and RPBE has no dispersion, which can give a molecule a false barrier to landing. The model has only the film's own surface and buries free carbon only where a quantity says so, so it can miss the decomposition that ends a real window. It assumes that by-products never return, so that an uphill cycle can run, that a dose of Si or B limits itself, and that just one layer of a compound film can react in a cycle, and mixes freely. It also assumes that H and a co-reactant's own species don't crowd the precursor's, though in DFT's layers they do. Many windows rest on that, so a note gives rev-vdW-DF2's value with shared crowding where it differs. Each cycle has its own list of steps, whose choice can change a carbon-bearing precursor's growth hundreds of times, and decide whether there is any. A full layer can jam, since a step's products need their whole size in it, which can give a false lack of growth. Growth can be very sensitive to those sizes: making one residue 7% smaller cut one cycle's a hundredfold, and giving fragments that differ only in H their own sizes, in place of one, moved some onsets by over 200 K, in several functionals alike. Growth counts as the film's where it's near its composition, the precursor doesn't go on depositing with its residues, and no one foreign solid stays favoured, with over one atom a nm² of its foreign elements on the face, through all the doses (in unlimited growth, the precursor's) of the last cycle, or of most of the last ones where they swing. One usually is after some dose, so a real film may be impure. Growth doesn't count as self-limited where a longer dose of the precursor, or of a co-reactant with Al or Zn, was found to raise the deposit steeply, to several layers. All four functionals put every checked deposition from a halide, a carbonyl or RuO4 too far uphill, by about half of its enthalpy's mean size, so a lack of growth, or etching, may be false even where they agree. This model missed our pass mark against published processes (70% of each outcome right, and temperatures within 50 K, better than guessing their median and 75% in order). So did an earlier version, whose cases guided its changes. It ran at its own doses, on flat faces, and is fitted to no case, but wasn't built blind to any. Growth counted, self-limited or not, at any temperature that the paper tried, unless one foreign solid stayed favoured. The figures are rev-vdW-DF2's. Its new cases are too few for a pass. Of 6 processes that grew the metal, it grew it in 3, but all of those are just old cases with one more dose. In 6 that grew an oxide or a nitride, it grew no metal, but nothing else either. For 7 precursors, its temperatures of decomposition were a mean 219 K from the published ones (42% of the absolute temperature; +162 K with its sign), or 120 K (23%; +40 K) if their carbon can become graphite, against 85 K for guessing their median. Many of the published ones are only upper bounds, and one is disputed. On the old cases, which are no test of the changes, it grew the metal in 19 of the 24 that did (RPBE in 4, and rev-vdW-DF2 in 2 if every adsorbate crowds every other), and wrongly in 3 of the 11 that didn't. It was off by 78 K (16%; +58 K) in 18 lowest reported temperatures of growth, against 47 K for guessing, and by 267 K (50%; +255 K) in 8 of decomposition, or 126 K (24%; +37 K) with graphite, against 86 K. Temperatures outside 50 to 650 °C count as those ends, and without graphite 9 of the 15 precursors didn't decompose below 650 °C. Most of the processes that grew the metal burn the ligands of Ru, Rh or Ir, and none confirms the model's growth from a chloride, or of a silicide or an aluminide. The model also missed our pass mark on published processes for Co, Cu, Ni, Pt, W and four nitrides, with no silicide or aluminide among them. They were listed beforehand, but the model was then changed after runs on closely related cycles, and a few weren't calculated. In rev-vdW-DF2 it grew the metal in 13 of 15 that did (7 if every adsorbate crowds every other, and 4 in RPBE), though two of those were only a Cu precursor's own decomposition. The count stayed at 13 until more of nitrogen's steps were added, which made it 14, but that came after these results had been seen, so the gain is no test. It grew the metal in just 2 of 12 more that had been set aside as poorer tests. It grew a conducting nitride in 2 of 10 that did, and only from 450 °C. Of 28 that gave an oxide, another nitride or nothing, it wrongly grew the conductor in 11 (4 with that crowding), and nothing in 14. With O₂ or O₃ as the only co-reactant, all 12 processes of Co, Cu, Ni and W really gave oxides, but it gave the metal in 7. It was off by a mean 122 K (23% of the absolute temperature; +89 K with its sign) in 11 lowest reported temperatures of growth, most of all on the nitrides, against 79 K for guessing their median. In 11 temperatures of decomposition, many only bounds and none on Cu or Ni, it was off by 264 K (51%; +264 K), or 135 K (26%; +84 K) with graphite, against 66 K. Those figures count as 650 °C the 2 that didn't grow below that, and the 7 that didn't decompose (1 with graphite)."], "members": [{"member": "CoSi₂(110)", "note": "No temperature can be given in rev-vdW-DF2, r²SCAN+rVV10 and RPBE. Any metal from the precursor by itself grows at this compound face's rates, though it would soon cover the face, so such growth may be false. The precursor's carbon has no sink in the model's main runs, so any that stays shuts the face, and limits the growth by assumption. A lack of deposition by the precursor alone, or a window's upper end, is therefore no sign that it's stable. In the other limit, if its carbon can also become graphite with no barrier, which may be too easy, the precursor alone first goes on depositing at 400 °C in rev-vdW-DF2. Only bare C atoms and chains become graphite, so any other fragments can jam the face, and delay that by over 100 K.", "optB88-vdW": 798.0}, {"member": "CoSi₂(111)", "note": "No temperature can be given in RPBE. With shared crowding, 698 K. Any metal from the precursor by itself grows at this compound face's rates, though it would soon cover the face, so such growth may be false. The precursor's carbon has no sink in the model's main runs, so any that stays shuts the face, and limits the growth by assumption. A lack of deposition by the precursor alone, or a window's upper end, is therefore no sign that it's stable. In the other limit, if its carbon can also become graphite with no barrier, which may be too easy, the precursor alone first goes on depositing at 350 °C in rev-vdW-DF2. Only bare C atoms and chains become graphite, so any other fragments can jam the face, and delay that by over 100 K.", "rev-vdW-DF2": 723.0, "r²SCAN+rVV10": 873.0, "optB88-vdW": 648.0}]}, {"quantity": "the lowest temperature at which one dose of the precursor by itself leaves a C atom a nm² in broken ligands, in K", "methods_and_checks": ["Our own mean-field simulations of thermal ALD on one face of the film, every 25 °C from 50 to 650 °C, with rate constants from plane-wave DFT: rev-vdW-DF2's structures and vibrations, and each functional's single points. Doses are 10 Pa of the precursor for 2 s and 100 Pa of each co-reactant for 10 s. optB88-vdW is close kin to rev-vdW-DF2, and RPBE has no dispersion, which can give a molecule a false barrier to landing. The model has only the film's own surface and buries free carbon only where a quantity says so, so it can miss the decomposition that ends a real window. It assumes that by-products never return, so that an uphill cycle can run, that a dose of Si or B limits itself, and that just one layer of a compound film can react in a cycle, and mixes freely. It also assumes that H and a co-reactant's own species don't crowd the precursor's, though in DFT's layers they do. Many windows rest on that, so a note gives rev-vdW-DF2's value with shared crowding where it differs. Each cycle has its own list of steps, whose choice can change a carbon-bearing precursor's growth hundreds of times, and decide whether there is any. A full layer can jam, since a step's products need their whole size in it, which can give a false lack of growth. Growth can be very sensitive to those sizes: making one residue 7% smaller cut one cycle's a hundredfold, and giving fragments that differ only in H their own sizes, in place of one, moved some onsets by over 200 K, in several functionals alike. Growth counts as the film's where it's near its composition, the precursor doesn't go on depositing with its residues, and no one foreign solid stays favoured, with over one atom a nm² of its foreign elements on the face, through all the doses (in unlimited growth, the precursor's) of the last cycle, or of most of the last ones where they swing. One usually is after some dose, so a real film may be impure. Growth doesn't count as self-limited where a longer dose of the precursor, or of a co-reactant with Al or Zn, was found to raise the deposit steeply, to several layers. All four functionals put every checked deposition from a halide, a carbonyl or RuO4 too far uphill, by about half of its enthalpy's mean size, so a lack of growth, or etching, may be false even where they agree. This model missed our pass mark against published processes (70% of each outcome right, and temperatures within 50 K, better than guessing their median and 75% in order). So did an earlier version, whose cases guided its changes. It ran at its own doses, on flat faces, and is fitted to no case, but wasn't built blind to any. Growth counted, self-limited or not, at any temperature that the paper tried, unless one foreign solid stayed favoured. The figures are rev-vdW-DF2's. Its new cases are too few for a pass. Of 6 processes that grew the metal, it grew it in 3, but all of those are just old cases with one more dose. In 6 that grew an oxide or a nitride, it grew no metal, but nothing else either. For 7 precursors, its temperatures of decomposition were a mean 219 K from the published ones (42% of the absolute temperature; +162 K with its sign), or 120 K (23%; +40 K) if their carbon can become graphite, against 85 K for guessing their median. Many of the published ones are only upper bounds, and one is disputed. On the old cases, which are no test of the changes, it grew the metal in 19 of the 24 that did (RPBE in 4, and rev-vdW-DF2 in 2 if every adsorbate crowds every other), and wrongly in 3 of the 11 that didn't. It was off by 78 K (16%; +58 K) in 18 lowest reported temperatures of growth, against 47 K for guessing, and by 267 K (50%; +255 K) in 8 of decomposition, or 126 K (24%; +37 K) with graphite, against 86 K. Temperatures outside 50 to 650 °C count as those ends, and without graphite 9 of the 15 precursors didn't decompose below 650 °C. Most of the processes that grew the metal burn the ligands of Ru, Rh or Ir, and none confirms the model's growth from a chloride, or of a silicide or an aluminide. The model also missed our pass mark on published processes for Co, Cu, Ni, Pt, W and four nitrides, with no silicide or aluminide among them. They were listed beforehand, but the model was then changed after runs on closely related cycles, and a few weren't calculated. In rev-vdW-DF2 it grew the metal in 13 of 15 that did (7 if every adsorbate crowds every other, and 4 in RPBE), though two of those were only a Cu precursor's own decomposition. The count stayed at 13 until more of nitrogen's steps were added, which made it 14, but that came after these results had been seen, so the gain is no test. It grew the metal in just 2 of 12 more that had been set aside as poorer tests. It grew a conducting nitride in 2 of 10 that did, and only from 450 °C. Of 28 that gave an oxide, another nitride or nothing, it wrongly grew the conductor in 11 (4 with that crowding), and nothing in 14. With O₂ or O₃ as the only co-reactant, all 12 processes of Co, Cu, Ni and W really gave oxides, but it gave the metal in 7. It was off by a mean 122 K (23% of the absolute temperature; +89 K with its sign) in 11 lowest reported temperatures of growth, most of all on the nitrides, against 79 K for guessing their median. In 11 temperatures of decomposition, many only bounds and none on Cu or Ni, it was off by 264 K (51%; +264 K), or 135 K (26%; +84 K) with graphite, against 66 K. Those figures count as 650 °C the 2 that didn't grow below that, and the 7 that didn't decompose (1 with graphite)."], "members": [{"member": "CoSi₂(110)", "note": "None up to 923 K in RPBE. Perhaps lower in rev-vdW-DF2, r²SCAN+rVV10 and optB88-vdW. Any metal from the precursor by itself grows at this compound face's rates, though it would soon cover the face, so such growth may be false. The precursor's carbon has no sink in the model's main runs, so any that stays shuts the face, and limits the growth by assumption. A lack of deposition by the precursor alone, or a window's upper end, is therefore no sign that it's stable. In the other limit, if its carbon can also become graphite with no barrier, which may be too easy, the precursor alone first goes on depositing at 400 °C in rev-vdW-DF2. Only bare C atoms and chains become graphite, so any other fragments can jam the face, and delay that by over 100 K.", "rev-vdW-DF2": 323.0, "r²SCAN+rVV10": 323.0, "optB88-vdW": 323.0}, {"member": "CoSi₂(111)", "note": "None up to 923 K in RPBE. Any metal from the precursor by itself grows at this compound face's rates, though it would soon cover the face, so such growth may be false. The precursor's carbon has no sink in the model's main runs, so any that stays shuts the face, and limits the growth by assumption. A lack of deposition by the precursor alone, or a window's upper end, is therefore no sign that it's stable. In the other limit, if its carbon can also become graphite with no barrier, which may be too easy, the precursor alone first goes on depositing at 350 °C in rev-vdW-DF2. Only bare C atoms and chains become graphite, so any other fragments can jam the face, and delay that by over 100 K.", "rev-vdW-DF2": 398.0, "r²SCAN+rVV10": 423.0, "optB88-vdW": 423.0}], "agreement": {"margin": 25.0, "all methods": {"on_each_member's_sign": {"agree": 2, "disagree": 0}, "on_each_pair's_order": {"agree": 1, "disagree": 0}}, "r²SCAN+rVV10 against rev-vdW-DF2": {"on_each_member's_sign": {"agree": 2, "disagree": 0}, "on_each_pair's_order": {"agree": 1, "disagree": 0}, "mean_difference": 12.5, "mean_absolute_difference_as_percent_of_the_mean_size": 3.5, "mean_absolute_difference_in_changes_between_members_as_percent_of_their_mean_size": 33.3}, "optB88-vdW against rev-vdW-DF2": {"on_each_member's_sign": {"agree": 2, "disagree": 0}, "on_each_pair's_order": {"agree": 1, "disagree": 0}, "mean_difference": 12.5, "mean_absolute_difference_as_percent_of_the_mean_size": 3.5, "mean_absolute_difference_in_changes_between_members_as_percent_of_their_mean_size": 33.3}}}, {"quantity": "the lowest temperature at which the precursor by itself goes on depositing if its carbon can also become graphite with no barrier, in K", "methods_and_checks": ["Our own mean-field simulations of thermal ALD on one face of the film, every 25 °C from 50 to 650 °C, with rate constants from plane-wave DFT: rev-vdW-DF2's structures and vibrations, and each functional's single points. Doses are 10 Pa of the precursor for 2 s and 100 Pa of each co-reactant for 10 s. optB88-vdW is close kin to rev-vdW-DF2, and RPBE has no dispersion, which can give a molecule a false barrier to landing. The model has only the film's own surface and buries free carbon only where a quantity says so, so it can miss the decomposition that ends a real window. It assumes that by-products never return, so that an uphill cycle can run, that a dose of Si or B limits itself, and that just one layer of a compound film can react in a cycle, and mixes freely. It also assumes that H and a co-reactant's own species don't crowd the precursor's, though in DFT's layers they do. Many windows rest on that, so a note gives rev-vdW-DF2's value with shared crowding where it differs. Each cycle has its own list of steps, whose choice can change a carbon-bearing precursor's growth hundreds of times, and decide whether there is any. A full layer can jam, since a step's products need their whole size in it, which can give a false lack of growth. Growth can be very sensitive to those sizes: making one residue 7% smaller cut one cycle's a hundredfold, and giving fragments that differ only in H their own sizes, in place of one, moved some onsets by over 200 K, in several functionals alike. Growth counts as the film's where it's near its composition, the precursor doesn't go on depositing with its residues, and no one foreign solid stays favoured, with over one atom a nm² of its foreign elements on the face, through all the doses (in unlimited growth, the precursor's) of the last cycle, or of most of the last ones where they swing. One usually is after some dose, so a real film may be impure. Growth doesn't count as self-limited where a longer dose of the precursor, or of a co-reactant with Al or Zn, was found to raise the deposit steeply, to several layers. All four functionals put every checked deposition from a halide, a carbonyl or RuO4 too far uphill, by about half of its enthalpy's mean size, so a lack of growth, or etching, may be false even where they agree. This model missed our pass mark against published processes (70% of each outcome right, and temperatures within 50 K, better than guessing their median and 75% in order). So did an earlier version, whose cases guided its changes. It ran at its own doses, on flat faces, and is fitted to no case, but wasn't built blind to any. Growth counted, self-limited or not, at any temperature that the paper tried, unless one foreign solid stayed favoured. The figures are rev-vdW-DF2's. Its new cases are too few for a pass. Of 6 processes that grew the metal, it grew it in 3, but all of those are just old cases with one more dose. In 6 that grew an oxide or a nitride, it grew no metal, but nothing else either. For 7 precursors, its temperatures of decomposition were a mean 219 K from the published ones (42% of the absolute temperature; +162 K with its sign), or 120 K (23%; +40 K) if their carbon can become graphite, against 85 K for guessing their median. Many of the published ones are only upper bounds, and one is disputed. On the old cases, which are no test of the changes, it grew the metal in 19 of the 24 that did (RPBE in 4, and rev-vdW-DF2 in 2 if every adsorbate crowds every other), and wrongly in 3 of the 11 that didn't. It was off by 78 K (16%; +58 K) in 18 lowest reported temperatures of growth, against 47 K for guessing, and by 267 K (50%; +255 K) in 8 of decomposition, or 126 K (24%; +37 K) with graphite, against 86 K. Temperatures outside 50 to 650 °C count as those ends, and without graphite 9 of the 15 precursors didn't decompose below 650 °C. Most of the processes that grew the metal burn the ligands of Ru, Rh or Ir, and none confirms the model's growth from a chloride, or of a silicide or an aluminide. The model also missed our pass mark on published processes for Co, Cu, Ni, Pt, W and four nitrides, with no silicide or aluminide among them. They were listed beforehand, but the model was then changed after runs on closely related cycles, and a few weren't calculated. In rev-vdW-DF2 it grew the metal in 13 of 15 that did (7 if every adsorbate crowds every other, and 4 in RPBE), though two of those were only a Cu precursor's own decomposition. The count stayed at 13 until more of nitrogen's steps were added, which made it 14, but that came after these results had been seen, so the gain is no test. It grew the metal in just 2 of 12 more that had been set aside as poorer tests. It grew a conducting nitride in 2 of 10 that did, and only from 450 °C. Of 28 that gave an oxide, another nitride or nothing, it wrongly grew the conductor in 11 (4 with that crowding), and nothing in 14. With O₂ or O₃ as the only co-reactant, all 12 processes of Co, Cu, Ni and W really gave oxides, but it gave the metal in 7. It was off by a mean 122 K (23% of the absolute temperature; +89 K with its sign) in 11 lowest reported temperatures of growth, most of all on the nitrides, against 79 K for guessing their median. In 11 temperatures of decomposition, many only bounds and none on Cu or Ni, it was off by 264 K (51%; +264 K), or 135 K (26%; +84 K) with graphite, against 66 K. Those figures count as 650 °C the 2 that didn't grow below that, and the 7 that didn't decompose (1 with graphite)."], "members": [{"member": "CoSi₂(110)", "note": "No temperature can be given in RPBE. With shared crowding, none. Any metal from the precursor by itself grows at this compound face's rates, though it would soon cover the face, so such growth may be false. The precursor's carbon has no sink in the model's main runs, so any that stays shuts the face, and limits the growth by assumption. A lack of deposition by the precursor alone, or a window's upper end, is therefore no sign that it's stable. In the other limit, if its carbon can also become graphite with no barrier, which may be too easy, the precursor alone first goes on depositing at 400 °C in rev-vdW-DF2. Only bare C atoms and chains become graphite, so any other fragments can jam the face, and delay that by over 100 K.", "rev-vdW-DF2": 673.0, "r²SCAN+rVV10": 648.0, "optB88-vdW": 698.0}, {"member": "CoSi₂(111)", "note": "No temperature can be given in RPBE. With shared crowding, none. Any metal from the precursor by itself grows at this compound face's rates, though it would soon cover the face, so such growth may be false. The precursor's carbon has no sink in the model's main runs, so any that stays shuts the face, and limits the growth by assumption. A lack of deposition by the precursor alone, or a window's upper end, is therefore no sign that it's stable. In the other limit, if its carbon can also become graphite with no barrier, which may be too easy, the precursor alone first goes on depositing at 350 °C in rev-vdW-DF2. Only bare C atoms and chains become graphite, so any other fragments can jam the face, and delay that by over 100 K.", "rev-vdW-DF2": 623.0, "r²SCAN+rVV10": 623.0, "optB88-vdW": 573.0}], "agreement": {"margin": 25.0, "all methods": {"on_each_member's_sign": {"agree": 2, "disagree": 0}, "on_each_pair's_order": {"agree": 0, "disagree": 0, "too_close_to_tell": 1}}, "r²SCAN+rVV10 against rev-vdW-DF2": {"on_each_member's_sign": {"agree": 2, "disagree": 0}, "on_each_pair's_order": {"agree": 0, "disagree": 0, "too_close_to_tell": 1}, "mean_difference": -12.5, "mean_absolute_difference_as_percent_of_the_mean_size": 1.9, "mean_absolute_difference_in_changes_between_members_as_percent_of_their_mean_size": 50.0}, "optB88-vdW against rev-vdW-DF2": {"on_each_member's_sign": {"agree": 2, "disagree": 0}, "on_each_pair's_order": {"agree": 1, "disagree": 0}, "mean_difference": -12.5, "mean_absolute_difference_as_percent_of_the_mean_size": 5.8, "mean_absolute_difference_in_changes_between_members_as_percent_of_their_mean_size": 150.0}}}, {"quantity": "the width of the film's window of self-limited growth up to 400 °C, in K (25 for each temperature in it)", "methods_and_checks": ["Our own mean-field simulations of thermal ALD on one face of the film, every 25 °C from 50 to 650 °C, with rate constants from plane-wave DFT: rev-vdW-DF2's structures and vibrations, and each functional's single points. Doses are 10 Pa of the precursor for 2 s and 100 Pa of each co-reactant for 10 s. optB88-vdW is close kin to rev-vdW-DF2, and RPBE has no dispersion, which can give a molecule a false barrier to landing. The model has only the film's own surface and buries free carbon only where a quantity says so, so it can miss the decomposition that ends a real window. It assumes that by-products never return, so that an uphill cycle can run, that a dose of Si or B limits itself, and that just one layer of a compound film can react in a cycle, and mixes freely. It also assumes that H and a co-reactant's own species don't crowd the precursor's, though in DFT's layers they do. Many windows rest on that, so a note gives rev-vdW-DF2's value with shared crowding where it differs. Each cycle has its own list of steps, whose choice can change a carbon-bearing precursor's growth hundreds of times, and decide whether there is any. A full layer can jam, since a step's products need their whole size in it, which can give a false lack of growth. Growth can be very sensitive to those sizes: making one residue 7% smaller cut one cycle's a hundredfold, and giving fragments that differ only in H their own sizes, in place of one, moved some onsets by over 200 K, in several functionals alike. Growth counts as the film's where it's near its composition, the precursor doesn't go on depositing with its residues, and no one foreign solid stays favoured, with over one atom a nm² of its foreign elements on the face, through all the doses (in unlimited growth, the precursor's) of the last cycle, or of most of the last ones where they swing. One usually is after some dose, so a real film may be impure. Growth doesn't count as self-limited where a longer dose of the precursor, or of a co-reactant with Al or Zn, was found to raise the deposit steeply, to several layers. All four functionals put every checked deposition from a halide, a carbonyl or RuO4 too far uphill, by about half of its enthalpy's mean size, so a lack of growth, or etching, may be false even where they agree. This model missed our pass mark against published processes (70% of each outcome right, and temperatures within 50 K, better than guessing their median and 75% in order). So did an earlier version, whose cases guided its changes. It ran at its own doses, on flat faces, and is fitted to no case, but wasn't built blind to any. Growth counted, self-limited or not, at any temperature that the paper tried, unless one foreign solid stayed favoured. The figures are rev-vdW-DF2's. Its new cases are too few for a pass. Of 6 processes that grew the metal, it grew it in 3, but all of those are just old cases with one more dose. In 6 that grew an oxide or a nitride, it grew no metal, but nothing else either. For 7 precursors, its temperatures of decomposition were a mean 219 K from the published ones (42% of the absolute temperature; +162 K with its sign), or 120 K (23%; +40 K) if their carbon can become graphite, against 85 K for guessing their median. Many of the published ones are only upper bounds, and one is disputed. On the old cases, which are no test of the changes, it grew the metal in 19 of the 24 that did (RPBE in 4, and rev-vdW-DF2 in 2 if every adsorbate crowds every other), and wrongly in 3 of the 11 that didn't. It was off by 78 K (16%; +58 K) in 18 lowest reported temperatures of growth, against 47 K for guessing, and by 267 K (50%; +255 K) in 8 of decomposition, or 126 K (24%; +37 K) with graphite, against 86 K. Temperatures outside 50 to 650 °C count as those ends, and without graphite 9 of the 15 precursors didn't decompose below 650 °C. Most of the processes that grew the metal burn the ligands of Ru, Rh or Ir, and none confirms the model's growth from a chloride, or of a silicide or an aluminide. The model also missed our pass mark on published processes for Co, Cu, Ni, Pt, W and four nitrides, with no silicide or aluminide among them. They were listed beforehand, but the model was then changed after runs on closely related cycles, and a few weren't calculated. In rev-vdW-DF2 it grew the metal in 13 of 15 that did (7 if every adsorbate crowds every other, and 4 in RPBE), though two of those were only a Cu precursor's own decomposition. The count stayed at 13 until more of nitrogen's steps were added, which made it 14, but that came after these results had been seen, so the gain is no test. It grew the metal in just 2 of 12 more that had been set aside as poorer tests. It grew a conducting nitride in 2 of 10 that did, and only from 450 °C. Of 28 that gave an oxide, another nitride or nothing, it wrongly grew the conductor in 11 (4 with that crowding), and nothing in 14. With O₂ or O₃ as the only co-reactant, all 12 processes of Co, Cu, Ni and W really gave oxides, but it gave the metal in 7. It was off by a mean 122 K (23% of the absolute temperature; +89 K with its sign) in 11 lowest reported temperatures of growth, most of all on the nitrides, against 79 K for guessing their median. In 11 temperatures of decomposition, many only bounds and none on Cu or Ni, it was off by 264 K (51%; +264 K), or 135 K (26%; +84 K) with graphite, against 66 K. Those figures count as 650 °C the 2 that didn't grow below that, and the 7 that didn't decompose (1 with graphite)."], "members": [{"member": "CoSi₂(110)", "note": "Any metal from the precursor by itself grows at this compound face's rates, though it would soon cover the face, so such growth may be false. The precursor's carbon has no sink in the model's main runs, so any that stays shuts the face, and limits the growth by assumption. A lack of deposition by the precursor alone, or a window's upper end, is therefore no sign that it's stable. In the other limit, if its carbon can also become graphite with no barrier, which may be too easy, the precursor alone first goes on depositing at 400 °C in rev-vdW-DF2. Only bare C atoms and chains become graphite, so any other fragments can jam the face, and delay that by over 100 K.", "rev-vdW-DF2": 0.0, "r²SCAN+rVV10": 0.0, "optB88-vdW": 0.0, "RPBE": 0.0}, {"member": "CoSi₂(111)", "note": "Any metal from the precursor by itself grows at this compound face's rates, though it would soon cover the face, so such growth may be false. The precursor's carbon has no sink in the model's main runs, so any that stays shuts the face, and limits the growth by assumption. A lack of deposition by the precursor alone, or a window's upper end, is therefore no sign that it's stable. In the other limit, if its carbon can also become graphite with no barrier, which may be too easy, the precursor alone first goes on depositing at 350 °C in rev-vdW-DF2. Only bare C atoms and chains become graphite, so any other fragments can jam the face, and delay that by over 100 K. Growth counts as self-limited at 325 to 450 °C in optB88-vdW, though it's unlimited at a lower temperature. Only thresholds tell the two apart, so it may still rise in step with the dose.", "rev-vdW-DF2": 0.0, "r²SCAN+rVV10": 0.0, "optB88-vdW": 0.0, "RPBE": 0.0}], "agreement": {"margin": 25.0, "all methods but RPBE": {"on_each_member's_sign": {"agree": 0, "disagree": 0, "too_close_to_tell": 2}, "on_each_pair's_order": {"agree": 0, "disagree": 0, "too_close_to_tell": 1}}, "all methods": {"on_each_member's_sign": {"agree": 0, "disagree": 0, "too_close_to_tell": 2}, "on_each_pair's_order": {"agree": 0, "disagree": 0, "too_close_to_tell": 1}}, "r²SCAN+rVV10 against rev-vdW-DF2": {"on_each_member's_sign": {"agree": 0, "disagree": 0, "too_close_to_tell": 2}, "on_each_pair's_order": {"agree": 0, "disagree": 0, "too_close_to_tell": 1}, "mean_difference": 0.0, "mean_absolute_difference_as_percent_of_the_mean_size": null, "mean_absolute_difference_in_changes_between_members_as_percent_of_their_mean_size": null}, "optB88-vdW against rev-vdW-DF2": {"on_each_member's_sign": {"agree": 0, "disagree": 0, "too_close_to_tell": 2}, "on_each_pair's_order": {"agree": 0, "disagree": 0, "too_close_to_tell": 1}, "mean_difference": 0.0, "mean_absolute_difference_as_percent_of_the_mean_size": null, "mean_absolute_difference_in_changes_between_members_as_percent_of_their_mean_size": null}, "RPBE against rev-vdW-DF2": {"on_each_member's_sign": {"agree": 0, "disagree": 0, "too_close_to_tell": 2}, "on_each_pair's_order": {"agree": 0, "disagree": 0, "too_close_to_tell": 1}, "mean_difference": 0.0, "mean_absolute_difference_as_percent_of_the_mean_size": null, "mean_absolute_difference_in_changes_between_members_as_percent_of_their_mean_size": null}}}]}